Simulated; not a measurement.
{"material": "P4₂/mnm IrO₂(110) on P4₁2₁2 SiO₂(001)", "family": "metals on semiconductors and insulators", "design": {"substrate": "SiO2 P4_12_12", "film": "IrO2", "fit": 1}, "method": "One abrupt interface between two stoichiometric slabs in vacuum, at 0 K, with the film strained to the substrate. Indices are on the axes of each space group's standard setting. Each crystal was relaxed beforehand in r²SCAN+rVV10 in VASP. The learned potential PET-MAD ranked its faces and endings, and with D3 chose the arrangement, and but for magnetic metals and some other magnets set the film's thinning and inner displacements and each slab's far face, which DFT holds as they are. r²SCAN+rVV10 in our DFT code (PAW, 480 eV, dipole correction) relaxed up to 6 Å on each side of the interface, and the same atoms of each slab alone, for up to three pairs of endings. The values are those of the pair with the highest work of separation less the cost of its two cuts, which is the potential's less what the bare slabs gain in DFT. That pair's bare substrate is then looked up in a table, made once beforehand, of the slabs that this library's calculations relaxed for the same cut of that face. The lowest in the same cell and on the same k-mesh is taken, unless one on another mesh, or in a smaller cell that tiles this one, is clearly lower. Any with more paired anions is passed over. The table's slab is run as it stands, in this cell and on this k-mesh, and here it's 0.98 J/m² lower than the search's own. So the work of separation, the substrate's bare levels and the dipole are that slab's. The bare film is the search's own, and may not be its lowest. The field that carries the joined cell's band edges to the interface is still fitted with the search's own slab. Band edges are those of the unstrained bulk crystals in HSE06, plus any spin–orbit shift, lined up by the atoms' potentials in each slab's middle, and followed to the interface along any field there.", "check_against_measurements": {"summary": "The barriers were compared with published measurements on 249 pairs, whatever face was measured and with a pair's two barriers related by its measured gap, and were 0.45 eV off for electrons and 0.53 for holes (root mean square), with the largest misses on wide gaps. Their differences between two substrates under one metal beat predicting none, though for electrons only narrowly without the gaps of over 5 eV, but those between two metals on one substrate didn't: they were 0.44 eV off against 0.38, though 70% of those measured at 0.2 eV or more had the right sign. The works were compared with those of 62 pairs, mostly from liquid drops on ceramics or glass and then raised by 28% (the median by which the solid metals' calculated surface energies exceed their liquids' measured surface tensions), and were 0.76 J/m² too high on average, most of all on nitrides, SiC and diamond, and their differences were worse than predicting none (1.04 against 0.54 J/m²). The dipole is unchecked. Where two metals' barriers were calculated to differ by 0.65 eV or more, the measured difference was typically a third of that, so a ranking of metals is the calculation's, and may not hold in real contacts. The 25 electron barriers that were calculated at 0.6 eV or less, with 1.5 eV or more for holes, were 0.5 eV too low on average. About a fifth of the library was added after this comparison: most of its magnets, ordered alloys and semimetals, every crystal of over 24 atoms, and those with Pr, Nd or a noble gas. Eleven electron barriers with those metals, seven of them Cr's, were then 0.77 eV off, or 0.43 without Cr on BN, which was 2.2 eV too low. Three more were stopped unfinished.", "properties": {"electron barrier": {"bar": "missed, with an error in a change of substrate of 0.63 eV, against a bar of 0.40 and 1.31 for predicting no change", "least_change_taken_as_resolved": "0.65 eV"}, "hole barrier": {"bar": "missed, with an error in a change of substrate of 0.80 eV, against a bar of 0.40 and 1.71 for predicting no change", "least_change_taken_as_resolved": "0.8 eV"}}, "failed": {"a barrier's change between two metals on one substrate": "an error of 0.44 eV, against a bar of 0.40 and 0.38 for predicting no change", "work of separation": "an error in a change of 1.04 J/m², against a bar of 0.45 and 0.54 for predicting no change"}}, "known_limit": "Against measurements of liquid metals on crystals with a gap, this method's works of separation did worse than predicting no change. They are those of ideal, clean faces, and can be many times the measured ones, above all on diamond, SiC and nitrides.", "warnings": ["Nothing tests how far the two crystals would react in time, or whether this interface could be grown. Other faces, endings or oxygen contents can give very different values."], "caution": "Some of these results are doubtful; see the notes after them.", "substrate": {"formula": "SiO2", "space_group": "P4_12_12", "lattice_lengths_A": [4.954, 4.954, 6.855], "face": "(001)", "cells_in_the_ending": 1, "outer_planes_before_relaxing": "O, Si at 1.3 Å, O at 1.7 Å, O at 2.5 Å", "on_the_relaxed_bare_face": "each element's outermost atom lies at a depth of 0.0 Å for O and 1.2 Å for Si", "hse06_gap_eV": 7.56, "r2scan_rvv10_gap_without_spin_orbit_coupling_eV": 6.27, "spin_orbit_coupling_included": false, "bare_ionisation_energy_eV": 9.43, "bare_electron_affinity_eV": 1.87}, "film": {"formula": "IrO2", "space_group": "P4_2/mnm", "lattice_lengths_A": [4.47, 4.47, 3.159], "face": "(110)", "cells_in_the_ending": 1, "outer_planes_before_relaxing": "O, Ir₂O₂ at 1.2 Å, O at 2.4 Å", "on_the_relaxed_bare_face": "each element's outermost atom lies at a depth of 0.0 Å for O and 1.2 Å for Ir", "note": "The lattice lengths are the unstrained crystal's, and the bare levels the strained film's.", "bare_work_function_eV": 6.03}, "fit": "5 cells of IrO₂(110) on 4 of SiO₂(001), with [1-11] along [110], in 98.2 Å² and 252 atoms; the film is strained by −0.8% and −0.9% in the plane and +0.5% along its normal", "values": {"electron_barrier_eV": null, "hole_barrier_eV": null, "work_of_separation_J_per_m2": 1.31, "shortest_distance_across_A": 1.66, "interface_dipole_eV": -0.47}, "standard_errors": {}, "definitions": {"electron_barrier_eV": "The substrate's conduction edge less the Fermi level.", "hole_barrier_eV": "The Fermi level less the substrate's valence edge.", "work_of_separation_J_per_m2": "The energy to part the interface into two relaxed slabs, with the film still strained.", "shortest_distance_across_A": "The shortest distance between an atom of the substrate and one of the film.", "interface_dipole_eV": "How far joining raises the film's levels against the substrate's, from where a common vacuum level puts them."}, "search": ["the learned potential PET-MAD, with D3's dispersion, relaxed 32 placings of 2 pairs of endings, and has a work of separation of 2.12 J/m² for this one, against its own bare slabs", "SiO₂ ends, before relaxing and in one cell of its face, in O, Si at 1.3 Å, O at 1.7 Å, O at 2.5 Å", "IrO₂ ends, before relaxing and in one cell of its face, in O, Ir₂O₂ at 1.2 Å, O at 2.4 Å"], "other_endings": null, "bonding": "shortest distance across 1.66 Å (O–Si, the film's atom first); contacts within 1.17 times their covalent radii and 0.7 Å of both atoms' shortest: O–Si 3.1 per nm² at 1.66–1.71 Å, Ir–O 3.1 per nm² at 1.91–2.02 Å", "structure": {"cell_A": [[4.954, 4.954, 0.0], [-9.907, 9.907, 0.0], [0.0, 0.0, 44.8]], "symbols": "O Si O O Si O O Si O O Si O O Si O O Si O O Si O O Si O O Si O O Si O O Si O O Si O O Si O O Si O O Si O O Si O O Si O O Si O O Si O O Si O O Si O O Si O O Si O O Si O O Si O O Si O O Si O O Si O O Si O O Si O O Si O O Si O O Si O O Si O O Si O O Si O O Si O O Si O O Si O O Si O O Si O O Si O O Si O O Si O O Ir Ir O O O O Ir Ir O O O O Ir Ir O O O O Ir Ir O O O O Ir Ir O O O O Ir Ir O O O O Ir Ir O O O O Ir Ir O O O O Ir Ir O O O O Ir Ir O O O O Ir Ir O O O O Ir Ir O O O O Ir Ir O O O O Ir Ir O O O O Ir Ir O O O O Ir Ir O O O O Ir Ir O O O O Ir Ir O O O O Ir Ir O O O O Ir Ir O O O", "substrate_atoms": 132, "positions_from_the_learned_potential_A": [[-1.91, 6.25, 6.73], [-3.05, 5.9, 7.66], [-3.69, 9.41, 7.96], [-3.73, 6.89, 8.73], [-3.45, 8.41, 9.2], [-1.91, 8.59, 9.68], [-4.39, 8.74, 10.46], [-0.97, 8.94, 10.93], [-1.18, 5.52, 11.37], [-1.3, 8.0, 12.2], [-1.51, 6.47, 12.65], [-3.05, 6.26, 13.1], [-0.57, 6.13, 13.91], [-3.99, 5.92, 14.36], [-3.78, 9.34, 14.81], [-3.65, 6.86, 15.62], [-3.44, 8.39, 16.07], [-1.91, 8.6, 16.52], [-4.38, 8.73, 17.34], [-0.96, 8.94, 17.79], [-1.17, 5.52, 18.24], [-1.3, 8.0, 19.05], [-1.51, 6.47, 19.5], [-3.0, 6.03, 20.02], [-0.58, 6.33, 20.79], [-4.01, 5.81, 21.28], [-3.57, 9.46, 21.34], [-3.72, 6.97, 22.35], [-3.68, 8.54, 22.65], [-2.44, 8.85, 23.6], [-5.02, 9.08, 23.36], [-1.62, 8.14, 24.76], [-2.29, 6.78, 25.34], [-1.91, 11.21, 6.73], [-3.05, 10.85, 7.66], [-8.65, 9.41, 7.96], [-3.73, 11.84, 8.73], [-8.4, 8.41, 9.2], [-6.87, 8.59, 9.68], [-4.39, 13.69, 10.46], [-5.92, 8.94, 10.93], [-1.18, 10.48, 11.37], [-6.26, 8.0, 12.2], [-1.51, 11.42, 12.65], [-3.05, 11.21, 13.1], [-5.52, 6.13, 13.91], [-3.99, 10.87, 14.36], [-8.73, 9.34, 14.81], [-3.65, 11.82, 15.62], [-3.44, 13.35, 16.07], [-6.86, 8.6, 16.52], [-4.38, 13.69, 17.34], [-5.92, 8.94, 17.79], [-1.17, 10.48, 18.24], [-6.26, 8.0, 19.05], [-1.51, 11.42, 19.5], [-3.06, 11.45, 19.92], [-5.53, 6.0, 20.73], [-3.94, 11.04, 21.2], [-8.71, 9.36, 21.83], [-3.53, 11.88, 22.55], [-3.59, 13.4, 23.16], [-7.37, 8.97, 24.17], [-4.87, 13.54, 24.15], [-5.83, 8.91, 24.73], [-5.65, 7.45, 25.37], [-6.86, 11.21, 6.73], [-8.0, 10.85, 7.66], [1.26, 4.46, 7.96], [1.22, 1.94, 8.73], [1.5, 3.45, 9.2], [3.04, 3.63, 9.68], [0.56, 3.79, 10.46], [3.99, 3.99, 10.93], [-6.14, 10.48, 11.37], [-6.26, 12.95, 12.2], [-6.47, 11.42, 12.65], [-8.0, 11.21, 13.1], [-5.52, 11.08, 13.91], [0.96, 0.96, 14.36], [1.17, 4.38, 14.81], [1.3, 1.91, 15.62], [1.51, 3.44, 16.07], [3.05, 3.65, 16.52], [0.57, 3.78, 17.34], [3.99, 3.99, 17.79], [-6.13, 10.48, 18.24], [-6.26, 12.95, 19.05], [-6.47, 11.42, 19.5], [-7.99, 11.06, 19.89], [-5.5, 11.2, 20.8], [-8.91, 10.82, 21.19], [0.79, 4.31, 21.42], [1.48, 1.94, 22.33], [1.33, 3.48, 22.69], [2.78, 4.09, 22.95], [0.28, 3.59, 23.93], [3.74, 4.6, 24.13], [2.87, 4.52, 25.46], [3.04, 6.25, 6.73], [1.91, 5.9, 7.66], [-3.69, 4.46, 7.96], [1.22, 6.89, 8.73], [-3.45, 3.45, 9.2], [-1.91, 3.63, 9.68], [0.56, 8.74, 10.46], [-0.97, 3.99, 10.93], [3.77, 5.52, 11.37], [-1.3, 3.05, 12.2], [-1.51, 1.51, 12.65], [1.91, 6.26, 13.1], [-0.57, 1.17, 13.91], [0.96, 5.92, 14.36], [-3.78, 4.38, 14.81], [1.3, 6.86, 15.62], [-3.44, 3.44, 16.07], [-1.91, 3.65, 16.52], [0.57, 8.73, 17.34], [-0.96, 3.99, 17.79], [3.78, 5.52, 18.24], [-1.3, 3.05, 19.05], [-1.51, 1.51, 19.5], [1.91, 6.22, 19.93], [-0.54, 1.16, 20.75], [0.91, 5.9, 21.15], [-3.88, 4.39, 22.07], [1.36, 6.72, 22.45], [1.19, 8.15, 23.18], [-2.36, 3.35, 24.0], [-0.12, 8.04, 24.13], [-0.96, 2.66, 24.4], [-0.77, 1.17, 23.81], [0.14, 5.37, 38.07], [1.14, 8.35, 36.82], [1.63, 4.88, 36.91], [2.24, 6.72, 36.95], [-1.95, 4.03, 36.94], [0.14, 5.37, 35.65], [1.12, 8.3, 34.9], [0.14, 5.35, 33.7], [-2.34, 2.87, 33.7], [-1.73, 4.7, 33.72], [2.0, 6.0, 33.69], [1.12, 8.33, 32.47], [0.13, 5.35, 31.73], [1.12, 8.33, 30.54], [1.64, 4.86, 30.52], [2.24, 6.69, 30.51], [-1.96, 4.02, 30.55], [0.13, 5.32, 29.33], [1.18, 8.43, 28.62], [0.18, 5.42, 27.44], [-2.32, 2.97, 27.39], [-1.67, 4.79, 27.26], [2.04, 6.08, 27.45], [1.19, 8.39, 26.26], [3.12, 4.38, 38.07], [-0.84, 2.4, 36.82], [-5.3, 13.8, 36.91], [0.26, 0.78, 36.95], [1.02, 3.04, 36.94], [3.12, 4.38, 35.65], [-0.87, 2.35, 34.9], [3.11, 4.36, 33.7], [0.63, 1.88, 33.7], [1.24, 3.71, 33.72], [0.02, 0.05, 33.69], [-0.86, 2.38, 32.47], [3.1, 4.36, 31.73], [-0.85, 2.39, 30.52], [-5.32, 13.78, 30.51], [0.25, 0.75, 30.5], [1.02, 3.03, 30.54], [3.12, 4.35, 29.29], [-0.81, 2.44, 28.58], [3.1, 4.41, 27.35], [0.66, 1.93, 27.32], [1.24, 3.76, 27.34], [0.02, 0.09, 27.31], [-0.88, 2.5, 26.05], [-3.82, 13.29, 38.07], [-7.78, 11.32, 36.82], [-7.28, 7.85, 36.91], [-6.67, 9.69, 36.95], [-5.92, 11.96, 36.94], [-3.82, 13.3, 35.65], [-7.8, 11.27, 34.9], [-3.83, 13.28, 33.7], [-6.31, 10.8, 33.7], [-5.7, 12.63, 33.72], [-6.92, 8.97, 33.69], [-7.79, 11.3, 32.47], [-3.83, 13.28, 31.73], [-7.79, 11.3, 30.51], [-7.29, 7.83, 30.5], [-6.68, 9.66, 30.47], [-5.92, 11.94, 30.5], [-3.84, 13.26, 29.3], [-7.78, 11.36, 28.55], [-3.85, 13.29, 27.37], [-6.37, 10.81, 27.26], [-5.72, 12.65, 27.22], [-6.94, 8.97, 27.35], [-7.85, 11.29, 26.12], [-5.8, 7.35, 38.07], [-4.81, 10.33, 36.82], [-4.31, 6.86, 36.91], [-3.7, 8.7, 36.95], [-2.94, 10.97, 36.94], [-5.8, 7.35, 35.65], [-4.83, 10.28, 34.9], [-5.81, 7.33, 33.7], [-3.34, 9.81, 33.7], [-2.72, 11.64, 33.72], [-3.94, 7.98, 33.69], [-4.82, 10.31, 32.47], [-5.81, 7.33, 31.73], [-4.82, 10.31, 30.47], [-4.33, 6.83, 30.49], [-3.72, 8.67, 30.48], [-2.96, 10.96, 30.52], [-5.83, 7.3, 29.27], [-4.81, 10.34, 28.47], [-5.78, 7.35, 27.3], [-3.34, 9.83, 27.24], [-2.73, 11.67, 27.17], [-3.92, 8.01, 27.35], [-5.17, 10.07, 25.8], [-2.83, 6.36, 38.07], [-1.83, 9.34, 36.82], [-1.34, 5.87, 36.91], [-0.73, 7.71, 36.95], [-4.93, 5.02, 36.94], [-2.83, 6.36, 35.65], [-1.86, 9.29, 34.9], [-2.84, 6.34, 33.7], [-0.36, 8.82, 33.7], [-4.71, 5.69, 33.72], [-0.97, 6.99, 33.69], [-1.85, 9.32, 32.47], [-2.84, 6.34, 31.73], [-1.87, 9.33, 30.49], [-1.37, 5.86, 30.51], [-0.76, 7.69, 30.47], [-4.95, 5.01, 30.52], [-2.87, 6.29, 29.26], [-1.87, 9.44, 28.51], [-2.74, 6.44, 27.27], [-0.27, 8.91, 27.38], [-4.62, 5.77, 27.22], [-0.89, 7.08, 27.5], [-1.69, 9.26, 26.01]], "relaxed_positions_A": [[-1.91, 6.25, 6.73], [-3.05, 5.9, 7.66], [-3.69, 9.41, 7.96], [-3.73, 6.89, 8.73], [-3.45, 8.41, 9.2], [-1.91, 8.59, 9.68], [-4.39, 8.74, 10.46], [-0.97, 8.94, 10.93], [-1.18, 5.52, 11.37], [-1.3, 8.0, 12.2], [-1.51, 6.47, 12.65], [-3.05, 6.26, 13.1], [-0.57, 6.13, 13.91], [-3.99, 5.92, 14.36], [-3.78, 9.34, 14.81], [-3.65, 6.86, 15.62], [-3.44, 8.39, 16.07], [-1.91, 8.6, 16.52], [-4.38, 8.73, 17.34], [-0.96, 8.94, 17.79], [-1.17, 5.52, 18.24], [-1.3, 8.0, 19.05], [-1.51, 6.47, 19.5], [-3.01, 6.03, 20.01], [-0.59, 6.33, 20.79], [-4.01, 5.81, 21.28], [-3.56, 9.47, 21.33], [-3.71, 6.98, 22.34], [-3.7, 8.55, 22.64], [-2.49, 8.87, 23.62], [-5.06, 9.06, 23.32], [-1.64, 8.15, 24.76], [-2.29, 6.77, 25.32], [-1.91, 11.21, 6.73], [-3.05, 10.85, 7.66], [-8.65, 9.41, 7.96], [-3.73, 11.84, 8.73], [-8.4, 8.41, 9.2], [-6.87, 8.59, 9.68], [-4.39, 13.69, 10.46], [-5.92, 8.94, 10.93], [-1.18, 10.48, 11.37], [-6.26, 8.0, 12.2], [-1.51, 11.42, 12.65], [-3.05, 11.21, 13.1], [-5.52, 6.13, 13.91], [-3.99, 10.87, 14.36], [-8.73, 9.34, 14.81], [-3.65, 11.82, 15.62], [-3.44, 13.35, 16.07], [-6.86, 8.6, 16.52], [-4.38, 13.69, 17.34], [-5.92, 8.94, 17.79], [-1.17, 10.48, 18.24], [-6.26, 8.0, 19.05], [-1.51, 11.42, 19.5], [-3.06, 11.46, 19.92], [-5.53, 6.0, 20.74], [-3.94, 11.04, 21.2], [-8.73, 9.36, 21.86], [-3.54, 11.88, 22.56], [-3.59, 13.39, 23.19], [-7.38, 8.95, 24.2], [-4.87, 13.54, 24.19], [-5.82, 8.9, 24.71], [-5.61, 7.44, 25.35], [-6.86, 11.21, 6.73], [-8.0, 10.85, 7.66], [1.26, 4.46, 7.96], [1.22, 1.94, 8.73], [1.5, 3.45, 9.2], [3.04, 3.63, 9.68], [0.56, 3.79, 10.46], [3.99, 3.99, 10.93], [-6.14, 10.48, 11.37], [-6.26, 12.95, 12.2], [-6.47, 11.42, 12.65], [-8.0, 11.21, 13.1], [-5.52, 11.08, 13.91], [0.96, 0.96, 14.36], [1.17, 4.38, 14.81], [1.3, 1.91, 15.62], [1.51, 3.44, 16.07], [3.05, 3.65, 16.52], [0.57, 3.78, 17.34], [3.99, 3.99, 17.79], [-6.13, 10.48, 18.24], [-6.26, 12.95, 19.05], [-6.47, 11.42, 19.5], [-7.99, 11.06, 19.9], [-5.51, 11.2, 20.8], [-8.91, 10.82, 21.2], [0.81, 4.31, 21.41], [1.48, 1.93, 22.33], [1.33, 3.48, 22.69], [2.79, 4.08, 22.96], [0.27, 3.6, 23.92], [3.74, 4.6, 24.13], [2.87, 4.53, 25.46], [3.04, 6.25, 6.73], [1.91, 5.9, 7.66], [-3.69, 4.46, 7.96], [1.22, 6.89, 8.73], [-3.45, 3.45, 9.2], [-1.91, 3.63, 9.68], [0.56, 8.74, 10.46], [-0.97, 3.99, 10.93], [3.77, 5.52, 11.37], [-1.3, 3.05, 12.2], [-1.51, 1.51, 12.65], [1.91, 6.26, 13.1], [-0.57, 1.17, 13.91], [0.96, 5.92, 14.36], [-3.78, 4.38, 14.81], [1.3, 6.86, 15.62], [-3.44, 3.44, 16.07], [-1.91, 3.65, 16.52], [0.57, 8.73, 17.34], [-0.96, 3.99, 17.79], [3.78, 5.52, 18.24], [-1.3, 3.05, 19.05], [-1.51, 1.51, 19.5], [1.91, 6.23, 19.93], [-0.54, 1.15, 20.75], [0.91, 5.9, 21.15], [-3.87, 4.39, 22.06], [1.35, 6.71, 22.47], [1.18, 8.16, 23.18], [-2.37, 3.36, 24.01], [-0.14, 8.06, 24.12], [-0.96, 2.67, 24.4], [-0.78, 1.18, 23.81], [0.15, 5.37, 38.05], [1.14, 8.35, 36.81], [1.63, 4.88, 36.89], [2.25, 6.72, 36.94], [-1.95, 4.04, 36.92], [0.15, 5.38, 35.63], [1.12, 8.3, 34.89], [0.14, 5.36, 33.68], [-2.34, 2.88, 33.68], [-1.73, 4.71, 33.7], [2.0, 6.0, 33.68], [1.13, 8.33, 32.45], [0.13, 5.36, 31.72], [1.12, 8.33, 30.52], [1.63, 4.86, 30.51], [2.24, 6.7, 30.5], [-1.96, 4.02, 30.53], [0.12, 5.31, 29.31], [1.18, 8.42, 28.61], [0.18, 5.41, 27.41], [-2.33, 2.96, 27.38], [-1.68, 4.79, 27.26], [2.03, 6.06, 27.45], [1.17, 8.38, 26.24], [3.12, 4.38, 38.05], [-0.84, 2.41, 36.81], [-5.3, 13.8, 36.89], [0.27, 0.78, 36.94], [1.02, 3.04, 36.92], [3.12, 4.38, 35.63], [-0.86, 2.36, 34.89], [3.11, 4.36, 33.68], [0.63, 1.89, 33.68], [1.24, 3.72, 33.7], [0.02, 0.06, 33.68], [-0.86, 2.38, 32.45], [3.11, 4.36, 31.72], [-0.85, 2.39, 30.5], [-5.32, 13.78, 30.5], [0.25, 0.75, 30.49], [1.02, 3.02, 30.52], [3.12, 4.36, 29.3], [-0.81, 2.43, 28.55], [3.1, 4.41, 27.35], [0.66, 1.92, 27.31], [1.25, 3.76, 27.34], [0.02, 0.08, 27.31], [-0.87, 2.51, 26.05], [-3.82, 13.3, 38.05], [-7.78, 11.32, 36.81], [-7.28, 7.86, 36.89], [-6.67, 9.7, 36.94], [-5.91, 11.96, 36.92], [-3.82, 13.3, 35.63], [-7.8, 11.27, 34.89], [-3.83, 13.28, 33.68], [-6.3, 10.8, 33.68], [-5.69, 12.63, 33.7], [-6.91, 8.97, 33.68], [-7.79, 11.3, 32.45], [-3.83, 13.28, 31.72], [-7.79, 11.3, 30.49], [-7.29, 7.83, 30.49], [-6.69, 9.66, 30.46], [-5.92, 11.94, 30.49], [-3.84, 13.24, 29.26], [-7.78, 11.35, 28.54], [-3.85, 13.28, 27.33], [-6.37, 10.81, 27.25], [-5.73, 12.65, 27.22], [-6.94, 8.97, 27.33], [-7.84, 11.29, 26.1], [-5.8, 7.35, 38.05], [-4.8, 10.33, 36.81], [-4.31, 6.86, 36.89], [-3.7, 8.71, 36.94], [-2.94, 10.97, 36.92], [-5.8, 7.36, 35.63], [-4.83, 10.28, 34.89], [-5.81, 7.34, 33.68], [-3.33, 9.81, 33.68], [-2.72, 11.64, 33.7], [-3.94, 7.98, 33.68], [-4.82, 10.31, 32.45], [-5.81, 7.34, 31.72], [-4.82, 10.31, 30.45], [-4.33, 6.84, 30.49], [-3.73, 8.67, 30.45], [-2.96, 10.96, 30.49], [-5.83, 7.3, 29.27], [-4.82, 10.33, 28.44], [-5.78, 7.35, 27.28], [-3.34, 9.81, 27.22], [-2.72, 11.66, 27.15], [-3.92, 8.0, 27.34], [-5.15, 10.06, 25.78], [-2.83, 6.36, 38.05], [-1.83, 9.34, 36.81], [-1.34, 5.87, 36.89], [-0.73, 7.71, 36.94], [-4.92, 5.03, 36.92], [-2.83, 6.37, 35.63], [-1.85, 9.29, 34.89], [-2.84, 6.35, 33.68], [-0.36, 8.82, 33.68], [-4.7, 5.7, 33.7], [-0.97, 6.99, 33.68], [-1.85, 9.32, 32.45], [-2.84, 6.35, 31.72], [-1.87, 9.33, 30.48], [-1.37, 5.86, 30.5], [-0.75, 7.69, 30.47], [-4.95, 5.01, 30.52], [-2.87, 6.3, 29.26], [-1.87, 9.44, 28.49], [-2.75, 6.44, 27.26], [-0.28, 8.9, 27.37], [-4.63, 5.76, 27.22], [-0.89, 7.07, 27.49], [-1.7, 9.27, 26.01]], "largest_force_eV_per_A": 0.068}, "notes_on_the_results": {"warnings": ["The joined cell has rearranged, moving an atom of O in SiO₂ by 2.9 Å, and another search could end elsewhere.", "Alone, the slab of SiO₂ has rearranged, moving an atom of O by 2.6 Å. Its bare levels are that slab's, and the work is measured against it.", "The method joins the film to the table's slab again only where under 0.5 J/m² of work is left, so this joined cell is the search's own, and may not be the lowest. A lower one would have a higher work, and could have another line-up and dipole.", "The comparison with measurements had each search's own bare slabs and joined cell, so it doesn't test a work that is found this way."], "why_null": "Values of electron_barrier_eV, hole_barrier_eV and other_endings that aren't known to be sound are left out."}, "run_times": ["structure search with the learned potential PET-MAD and D3 (252 atoms): 922 s on 16 vCPUs (AMD EPYC).", "r²SCAN+rVV10 potentials and edges of a bulk crystal in our DFT code (12 atoms): 4 s on 16 vCPUs (AMD EPYC).", "HSE06 band edges of a bulk crystal in our DFT code (12 atoms): 8 s on 16 vCPUs (AMD EPYC).", "r²SCAN+rVV10 relaxation of a slab in our DFT code, 5 runs (120 to 252 atoms): 101 to 448 s each on 16 vCPUs (AMD EPYC).", "r²SCAN+rVV10 single point of a slab in our DFT code, 2 runs (252 atoms): 174 to 335 s each on 60 vCPUs (AMD EPYC).", "r²SCAN+rVV10 single point of a slab in our DFT code, 3 runs (120 to 132 atoms): 81 to 130 s each on 16 vCPUs (AMD EPYC).", "r²SCAN+rVV10 single point of the table's slab in our DFT code (132 atoms): 86 s on 16 vCPUs (Intel Xeon).", "HSE06 band edges of SiO₂, at listed points and over the zone, in our DFT code (12 atoms): 13 s on 16 vCPUs (AMD EPYC)."]}